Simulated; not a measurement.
{"series": "Adsorption of the fluorocarbons on θ-TaN(0001), with a full layer of NH in the places of the next N", "what_changes": "the carbon frame", "about": "These values are gathered from the members' own records, and the series may have further members that aren't given here. A pair of members is compared in the methods that have both. The methods disagree on it if two put it in opposite orders, each by more than any stated margin, and it's otherwise too close to tell if one is within that margin. Signs are counted likewise. A percentage is null where the mean size is within the margin. Agreement between methods doesn't show that they're right.", "quantities": [{"quantity": "adsorption energy, in eV", "methods_and_checks": ["Plane-wave PAW DFT, with one adsorbate in a periodic slab's cell. A learned potential proposed the poses, r²SCAN+rVV10 relaxed the best, and the other functionals took its lowest structure, which they relaxed again on metals and left as it was elsewhere, so another form may be lower in them. Each value is for the lowest structure found in which the adsorbate stays whole, counted from the clean slab and the free adsorbate, and is negative for binding. A member that reacted in every start, or in effect in its lowest structure, is missing. Reactions weren't searched for and no barrier was calculated, so a member with no remark on a lower product may be only metastable too. Members can also differ in their cell, as each one's coverage shows, and unlike surfaces in their slab's thickness and in how fully they're ended."], "members": [{"member": "CF4", "note": "1.1 per nm²; no bond to the surface; its class is unchecked against measurements", "r²SCAN+rVV10": -0.21, "rev-vdW-DF2": -0.15, "vdW-DF2": -0.19}, {"member": "C4F6", "note": "1.1 per nm²; no bond to the surface; its class is unchecked against measurements", "r²SCAN+rVV10": -0.51, "rev-vdW-DF2": -0.35, "vdW-DF2": -0.41}, {"member": "C4F8", "note": "1.1 per nm²; no bond to the surface; its class is unchecked against measurements", "r²SCAN+rVV10": -0.38, "rev-vdW-DF2": -0.28, "vdW-DF2": -0.34}], "agreement": {"margin": 0.05, "all methods": {"on_each_member's_sign": {"agree": 3, "disagree": 0}, "on_each_pair's_order": {"agree": 3, "disagree": 0}}, "rev-vdW-DF2 against r²SCAN+rVV10": {"on_each_member's_sign": {"agree": 3, "disagree": 0}, "on_each_pair's_order": {"agree": 3, "disagree": 0}, "mean_difference": 0.107, "mean_absolute_difference_as_percent_of_the_mean_size": 29.1, "mean_absolute_difference_in_changes_between_members_as_percent_of_their_mean_size": 33.3}, "vdW-DF2 against r²SCAN+rVV10": {"on_each_member's_sign": {"agree": 3, "disagree": 0}, "on_each_pair's_order": {"agree": 3, "disagree": 0}, "mean_difference": 0.0533, "mean_absolute_difference_as_percent_of_the_mean_size": 14.5, "mean_absolute_difference_in_changes_between_members_as_percent_of_their_mean_size": 26.7}}}]}